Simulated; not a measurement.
{"formula": "Hf2Rh5Ir", "space_group": "Pbam", "property": "orbital make-up of the electronic states", "method": {"name": "r²SCAN, with Löwdin's projections of the states", "program": "our DFT code", "known_error": "In our tests on 61 crystals, our DFT code and VASP agreed within 0.05 eV on a centre and 1 point on a share nine times in ten, but another choice of orbitals often changes a share by 10 to 60% of itself, and typically moves a centre by 0.1 eV, or by 0.3 for an early metal's d and 0.7 for a metal's p."}, "notes": ["Our DFT code projects the states on free atoms' orbitals, made orthogonal by Löwdin's method, and our own script averages over energy, so counts and shares are approximate.", "A shell's centre is the mean energy of the middle 80% of its filled states, over all its element's atoms, and its marks are the means around their 10% and 90% points. Its count includes its share of the bonds, so a formally empty shell has one too.", "Energies are from the Fermi level, and states are counted down to −12 eV, or −17 for Hf 5d. A shell may have gaps between its marks, so its centre is a mean and needn't be a level. Weight in a distant band can pull a mark far out, and the centre too.", "Densities of states are of both spins, and are converged to about 5%, except beside narrow peaks and in dips. Those at the Fermi level are averaged over about 0.1 eV, so beside a steep edge they take in its tail.", "The rest of the states lies in shells that aren't named, such as most elements' outer s, or in no orbital, as between the atoms. Most metals' empty p shells aren't projected on, so their neighbours' counts and shares take in part of that weight.", "These states are calculated without spin–orbit coupling, which would split Hf 5d and Ir 5d."], "values": {"filled_shells": {"Hf 5d": {"electrons_per_atom": 2.9, "centre_eV": -2.96, "lower_mark_eV": -5.1, "upper_mark_eV": -0.6}, "Rh 4d": {"electrons_per_atom": 8.2, "centre_eV": -2.63, "lower_mark_eV": -4.7, "upper_mark_eV": -0.7}, "Ir 5d": {"electrons_per_atom": 7.9, "centre_eV": -2.93, "lower_mark_eV": -5.0, "upper_mark_eV": -0.7}}, "states_at_the_fermi_level_per_eV_per_atom": 0.78, "mean_states_per_eV_per_atom_in_ranges_from_the_fermi_level": {"−1.5 to 0 eV": 1.26, "−0.3 to 0 eV": 1.07, "0 to 0.3 eV": 0.59, "0 to 1.5 eV": 0.48}, "shares_at_the_fermi_level_percent": {"Rh 4d": 53, "Hf 5d": 17, "Ir 5d": 12, "the rest": 18}, "states_at_the_fermi_level_per_eV_per_atom_of_its_element": {"Hf 5d": 0.53, "Rh 4d": 0.66, "Ir 5d": 0.77}}, "structure": {"cell": {"a": 5.543, "b": 11.088, "c": 3.922}, "sites": [["Hf", "4g", 0.2484, 0.1256, 0], ["Rh", "2b", 0, 0, 0.5], ["Rh", "4g", 0.2489, 0.3759, 0], ["Rh", "4h", 0.0015, 0.7489, 0.5], ["Ir", "2d", 0, 0.5, 0.5]], "relaxed_in": "r²SCAN", "starting_structure": "a guess, made by putting other elements into another crystal's structure, and relaxing or resizing it with learned potentials"}, "ground_state": {"method": "r²SCAN", "program": "our DFT code", "energy_above_hull_meV_per_atom": 0, "magnetic_order": "none"}, "notes_on_the_results": {"notes": ["Within 1.5 eV of the Fermi level the density of states, per eV and atom and averaged over about 0.1 eV, is highest (1.87) at −1.10 eV. Within 1.5 eV of the Fermi level it is lowest (0.043) at the upper end of that range."]}, "run_times": {"this_property": ["Our DFT code, r²SCAN single point with density of states (16 atoms, 252 k-points, 1,224-point k-mesh for the density of states): 3.5 min on 16 vCPUs (Intel Xeon)."]}}